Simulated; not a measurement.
{"formula": "TlAg6O8(NO3)", "space_group": "Fmm2", "property": "orbital make-up of the electronic states", "method": {"name": "r²SCAN, with Löwdin's projections of the states", "program": "our DFT code", "known_error": "In our tests on 61 crystals, our DFT code and VASP agreed within 0.05 eV on a centre and 1 point on a share nine times in ten, but another choice of orbitals often changes a share by 10 to 60% of itself, and typically moves a centre by 0.1 eV, or by 0.3 for an early metal's d and 0.7 for a metal's p."}, "notes": ["Our DFT code projects the states on free atoms' orbitals, made orthogonal by Löwdin's method, and our own script averages over energy, so counts and shares are approximate.", "A shell's centre is the mean energy of the middle 80% of its filled states, over all its element's atoms, and its marks are the means around their 10% and 90% points. Its count includes its share of the bonds, so a formally empty shell has one too.", "What a shell has below the lowest energy that is counted, as in the 2s bands of N, O and F, is left out, so its count can be short.", "Energies are from the Fermi level, and states are counted down to −12 eV, or −17 for Tl 6s. A shell may have gaps between its marks, so its centre is a mean and needn't be a level. Weight in a distant band can pull a mark far out, and the centre too.", "Densities of states are of both spins, and are converged to about 5%, except beside narrow peaks and in dips. Those at the Fermi level are averaged over about 0.1 eV, so beside a steep edge they take in its tail.", "The rest of the states lies in shells that aren't named, such as most elements' outer s, or in no orbital, as between the atoms. Most metals' empty p shells aren't projected on, so their neighbours' counts and shares take in part of that weight.", "These states are calculated without spin–orbit coupling, which would split Tl 6p."], "caution": "The crystal's structure or ground state is in some doubt; see the notes after the results.", "values": {"filled_shells": {"Tl 6s": {"electrons_per_atom": 0.9, "centre_eV": -5.73, "lower_mark_eV": -7.4, "upper_mark_eV": -3.3}, "Tl 6p": {"electrons_per_atom": 0.7, "centre_eV": -3.99, "lower_mark_eV": -6.8, "upper_mark_eV": -1.0}, "Ag 4d": {"electrons_per_atom": 9.3, "centre_eV": -4.1, "lower_mark_eV": -6.4, "upper_mark_eV": -2.0}, "N 2p": {"electrons_per_atom": 1.8, "centre_eV": -9.56, "lower_mark_eV": -9.8, "upper_mark_eV": -8.4}, "O 2p": {"electrons_per_atom": 4.8, "centre_eV": -4.01, "lower_mark_eV": -7.7, "upper_mark_eV": -1.6}}, "states_at_the_fermi_level_per_eV_per_atom": 0.45, "mean_states_per_eV_per_atom_in_ranges_from_the_fermi_level": {"−1.5 to 0 eV": 0.2, "−0.3 to 0 eV": 0.44, "0 to 0.3 eV": 0.38, "0 to 1.5 eV": 0.29}, "shares_at_the_fermi_level_percent": {"O 2p": 52, "Ag 4d": 40, "Tl 6p": 1, "the rest": 6}, "states_at_the_fermi_level_per_eV_per_atom_of_its_element": {"Tl 6s": 0.0, "Tl 6p": 0.071, "Ag 4d": 0.58, "N 2p": 0.007, "O 2p": 0.41}}, "structure": {"cell": {"a": 9.685, "b": 10.059, "c": 10.141}, "sites": [["Tl", "4a", 0, 0, 0.0001], ["Ag", "8b", 0.25, 0.25, 0.0019], ["Ag", "8c", 0, 0.2465, 0.7476], ["Ag", "8d", 0.2467, 0, 0.2537], ["N", "4a", 0, 0, 0.5201], ["O", "4a", 0, 0, 0.644], ["O", "8c", 0, 0.1082, 0.4596], ["O", "16e", 0.1434, 0.139, 0.1399], ["O", "16e", 0.145, 0.1392, 0.8633]], "relaxed_in": "r²SCAN", "starting_structure": "a guess, made by putting other elements into another crystal's structure, and relaxing or resizing it with learned potentials"}, "ground_state": {"method": "r²SCAN", "program": "our DFT code", "energy_above_hull_meV_per_atom": 0, "magnetic_order": "none"}, "notes_on_the_results": {"notes": ["Within 1.5 eV of the Fermi level the density of states, per eV and atom and averaged over about 0.1 eV, is highest (0.51) at +0.10 eV. It stays above half of that from −0.42 to +0.23 eV. Unaveraged, it is under 0.002, as in a gap or a very light band, from about −1.07 to −0.72 eV.", "The remaining notes are on the crystal's structure and ground state.", "By the formula's charges, there are holes on its Ag or its anions, which r²SCAN may spread too far. So the real crystal may have moments or a gap, as most other salts with such holes do in our calculations."]}, "run_times": {"this_property": ["Our DFT code, r²SCAN single point with density of states (19 atoms, 7×7×7 k-mesh, 13×13×13 k-mesh for the density of states): 2.9 min on 16 vCPUs (Intel Xeon)."]}}